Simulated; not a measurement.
{"formula": "Hf2(AsO4)2(SO4)", "space_group": "Cc", "property": "Raman spectrum", "method": {"name": "harmonic modes at Γ, from force constants, Born charges and Raman tensors by perturbation theory in r²SCAN, with Placzek's formula for a powder's areas at 532 nm and 300 K, off resonance", "program": "The DFT code, with our own scripts for the modes, their symmetries and their areas", "known_error": "In our tests on 40 insulators, half of 110 measured Raman lines were met within 1.4%, and nine in ten within 7%; the line of largest area was the one that is measured strongest in 8 of 10 crystals (whose spectra we took from memory), and no efficiency was set against a measured one."}, "notes": ["Strongest means of largest area. Widths aren't calculated, and a narrow line may stand taller.", "A mode whose frequency is imaginary or zero has no Raman strength.", "Only a few kinds of bond are examined in naming a mode's motion, so it may also stretch others.", "A negative frequency is an imaginary one.", "Stability away from Γ wasn't calculated.", "The values leave out spin–orbit coupling.", "The remaining notes are on the crystal's structure and ground state.", "The gap in r²SCAN is typically 20 to 30% too narrow, by our tests."], "caution": "Some of these results are doubtful; see the notes after them.", "structure": {"cell": {"a": 15.705, "b": 9.029, "c": 9.437, "beta": 124.31}, "sites": [["Hf", "4a", 0, 0.2501, 0], ["Hf", "4a", 0.2172, 0.2498, 0.6451], ["As", "4a", 0.1126, 0.037, 0.8248], ["As", "4a", 0.4696, 0.1077, 0.8232], ["S", "4a", 0.248, 0.3883, 0.3173], ["O", "4a", 0.039, 0.0668, 0.1501], ["O", "4a", 0.0359, 0.1429, 0.8518], ["O", "4a", 0.0721, 0.3274, 0.5059], ["O", "4a", 0.1608, 0.3192, 0.1597], ["O", "4a", 0.1929, 0.1435, 0.8051], ["O", "4a", 0.1862, 0.072, 0.4962], ["O", "4a", 0.2365, 0.3737, 0.4604], ["O", "4a", 0.2557, 0.4541, 0.7874], ["O", "4a", 0.3435, 0.3135, 0.3593], ["O", "4a", 0.369, 0.2072, 0.7838], ["O", "4a", 0.4558, 0.0724, 0.3436], ["O", "4a", 0.4836, 0.1273, 0.6616]], "relaxed_in": "r²SCAN", "starting_structure": "a guess, made by putting other elements into another crystal's structure, and relaxing or resizing it with learned potentials"}, "values": {"lines_allowed_by_symmetry": 99, "strongest_line_cm-1": 1011, "strongest_line_percent_of_area": 8, "strongest_line_efficiency_1e-9_per_cm_per_sr": 31, "total_efficiency_1e-9_per_cm_per_sr": 370, "lines": [{"frequency_cm-1": -21, "symmetry": "A″", "area_percent_of_strongest": null, "kinetic_energy_and_motion": "O 87%; turns AsO₄ groups"}, {"frequency_cm-1": 41, "symmetry": "A″", "area_percent_of_strongest": null, "kinetic_energy_and_motion": "O 82%"}, {"frequency_cm-1": 49, "symmetry": "A′", "area_percent_of_strongest": null, "kinetic_energy_and_motion": "O 83%"}, {"frequency_cm-1": 71, "symmetry": "A′", "area_percent_of_strongest": 10, "kinetic_energy_and_motion": "O 53%, Hf 37%"}, {"frequency_cm-1": 84, "symmetry": "A″", "area_percent_of_strongest": "<1", "kinetic_energy_and_motion": "O 67%, Hf 17%"}, {"frequency_cm-1": 86, "symmetry": "A′", "area_percent_of_strongest": 8, "kinetic_energy_and_motion": "O 60%, Hf 24%, As 16%"}, {"frequency_cm-1": 91, "symmetry": "A′", "area_percent_of_strongest": 5, "kinetic_energy_and_motion": "Hf 60%, O 24%"}, {"frequency_cm-1": 92, "symmetry": "A″", "area_percent_of_strongest": 3, "kinetic_energy_and_motion": "Hf 44%, O 31%, As 23%"}, {"frequency_cm-1": 96, "symmetry": "A′", "area_percent_of_strongest": 9, "kinetic_energy_and_motion": "O 46%, Hf 37%, As 16%"}, {"frequency_cm-1": 99, "symmetry": "A″", "area_percent_of_strongest": 4, "kinetic_energy_and_motion": "Hf 48%, As 26%, O 23%"}, {"frequency_cm-1": 101, "symmetry": "A″", "area_percent_of_strongest": 4, "kinetic_energy_and_motion": "O 63%, As 17%, Hf 17%"}, {"frequency_cm-1": 105, "symmetry": "A′", "area_percent_of_strongest": 3, "kinetic_energy_and_motion": "Hf 42%, O 39%, As 16%"}, {"frequency_cm-1": 111, "symmetry": "A″", "area_percent_of_strongest": 4, "kinetic_energy_and_motion": "O 48%, Hf 27%, As 24%"}, {"frequency_cm-1": 114, "symmetry": "A′", "area_percent_of_strongest": 5, "kinetic_energy_and_motion": "O 42%, As 41%, Hf 16%; shifts AsO₄ groups"}, {"frequency_cm-1": 118, "symmetry": "A′", "area_percent_of_strongest": 30, "kinetic_energy_and_motion": "O 65%, As 18%, Hf 15%"}, {"frequency_cm-1": 118, "symmetry": "A″", "area_percent_of_strongest": 6, "kinetic_energy_and_motion": "Hf 44%, O 37%"}, {"frequency_cm-1": 124, "symmetry": "A′", "area_percent_of_strongest": 2, "kinetic_energy_and_motion": "O 70%, S 19%; shifts SO₄ groups"}, {"frequency_cm-1": 127, "symmetry": "A″", "area_percent_of_strongest": "<1", "kinetic_energy_and_motion": "O 59%, Hf 28%"}, {"frequency_cm-1": 138, "symmetry": "A′", "area_percent_of_strongest": 9, "kinetic_energy_and_motion": "O 81%"}, {"frequency_cm-1": 154, "symmetry": "A″", "area_percent_of_strongest": 4, "kinetic_energy_and_motion": "O 65%, Hf 20%"}, {"frequency_cm-1": 158, "symmetry": "A″", "area_percent_of_strongest": 1, "kinetic_energy_and_motion": "O 65%, Hf 25%"}, {"frequency_cm-1": 160, "symmetry": "A′", "area_percent_of_strongest": 10, "kinetic_energy_and_motion": "O 75%"}, {"frequency_cm-1": 166, "symmetry": "A″", "area_percent_of_strongest": 4, "kinetic_energy_and_motion": "O 67%"}, {"frequency_cm-1": 169, "symmetry": "A″", "area_percent_of_strongest": 1, "kinetic_energy_and_motion": "O 57%, Hf 38%"}, {"frequency_cm-1": 172, "symmetry": "A′", "area_percent_of_strongest": 6, "kinetic_energy_and_motion": "O 72%, Hf 19%"}, {"frequency_cm-1": 188, "symmetry": "A′", "area_percent_of_strongest": 6, "kinetic_energy_and_motion": "O 62%, Hf 25%"}, {"frequency_cm-1": 193, "symmetry": "A″", "area_percent_of_strongest": 6, "kinetic_energy_and_motion": "O 67%, Hf 26%"}, {"frequency_cm-1": 194, "symmetry": "A′", "area_percent_of_strongest": 4, "kinetic_energy_and_motion": "O 64%, Hf 28%"}, {"frequency_cm-1": 198, "symmetry": "A′", "area_percent_of_strongest": 6, "kinetic_energy_and_motion": "O 83%"}, {"frequency_cm-1": 199, "symmetry": "A″", "area_percent_of_strongest": 3, "kinetic_energy_and_motion": "O 57%, Hf 35%"}, {"frequency_cm-1": 207, "symmetry": "A″", "area_percent_of_strongest": 9, "kinetic_energy_and_motion": "O 53%, Hf 38%"}, {"frequency_cm-1": 211, "symmetry": "A′", "area_percent_of_strongest": 12, "kinetic_energy_and_motion": "O 48%, Hf 47%"}, {"frequency_cm-1": 214, "symmetry": "A″", "area_percent_of_strongest": 4, "kinetic_energy_and_motion": "O 69%, Hf 20%"}, {"frequency_cm-1": 224, "symmetry": "A″", "area_percent_of_strongest": 7, "kinetic_energy_and_motion": "O 76%"}, {"frequency_cm-1": 225, "symmetry": "A′", "area_percent_of_strongest": 7, "kinetic_energy_and_motion": "O 82%"}, {"frequency_cm-1": 243, "symmetry": "A″", "area_percent_of_strongest": 5, "kinetic_energy_and_motion": "O 81%"}, {"frequency_cm-1": 248, "symmetry": "A′", "area_percent_of_strongest": 2, "kinetic_energy_and_motion": "O 76%"}, {"frequency_cm-1": 248, "symmetry": "A″", "area_percent_of_strongest": 2, "kinetic_energy_and_motion": "O 75%"}, {"frequency_cm-1": 251, "symmetry": "A′", "area_percent_of_strongest": 3, "kinetic_energy_and_motion": "O 86%"}, {"frequency_cm-1": 261, "symmetry": "A′", "area_percent_of_strongest": 3, "kinetic_energy_and_motion": "O 84%"}, {"frequency_cm-1": 272, "symmetry": "A″", "area_percent_of_strongest": "<1", "kinetic_energy_and_motion": "O 82%"}, {"frequency_cm-1": 278, "symmetry": "A′", "area_percent_of_strongest": 1, "kinetic_energy_and_motion": "O 93%"}, {"frequency_cm-1": 284, "symmetry": "A″", "area_percent_of_strongest": 2, "kinetic_energy_and_motion": "O 77%"}, {"frequency_cm-1": 293, "symmetry": "A′", "area_percent_of_strongest": 6, "kinetic_energy_and_motion": "O 77%"}, {"frequency_cm-1": 307, "symmetry": "A″", "area_percent_of_strongest": "<1", "kinetic_energy_and_motion": "O 91%"}, {"frequency_cm-1": 309, "symmetry": "A′", "area_percent_of_strongest": 1, "kinetic_energy_and_motion": "O 93%; bends AsO₄ groups"}, {"frequency_cm-1": 320, "symmetry": "A″", "area_percent_of_strongest": "<1", "kinetic_energy_and_motion": "O 78%, As 17%"}, {"frequency_cm-1": 328, "symmetry": "A′", "area_percent_of_strongest": 35, "kinetic_energy_and_motion": "O 85%; bends AsO₄ groups"}, {"frequency_cm-1": 336, "symmetry": "A″", "area_percent_of_strongest": 5, "kinetic_energy_and_motion": "O 90%; bends AsO₄ groups"}, {"frequency_cm-1": 341, "symmetry": "A′", "area_percent_of_strongest": 35, "kinetic_energy_and_motion": "O 74%, As 22%; bends AsO₄ groups"}, {"frequency_cm-1": 346, "symmetry": "A″", "area_percent_of_strongest": 8, "kinetic_energy_and_motion": "O 83%; bends AsO₄ groups"}, {"frequency_cm-1": 353, "symmetry": "A′", "area_percent_of_strongest": 6, "kinetic_energy_and_motion": "O 83%; bends AsO₄ groups"}, {"frequency_cm-1": 359, "symmetry": "A′", "area_percent_of_strongest": 12, "kinetic_energy_and_motion": "O 53%, As 38%; bends AsO₄ groups"}, {"frequency_cm-1": 360, "symmetry": "A″", "area_percent_of_strongest": 5, "kinetic_energy_and_motion": "O 82%; bends AsO₄ groups"}, {"frequency_cm-1": 379, "symmetry": "A″", "area_percent_of_strongest": "<1", "kinetic_energy_and_motion": "O 54%, As 43%; bends AsO₄ groups"}, {"frequency_cm-1": 384, "symmetry": "A′", "area_percent_of_strongest": 4, "kinetic_energy_and_motion": "O 61%, As 34%; bends AsO₄ groups"}, {"frequency_cm-1": 389, "symmetry": "A″", "area_percent_of_strongest": 2, "kinetic_energy_and_motion": "O 66%, As 31%; bends AsO₄ groups"}, {"frequency_cm-1": 400, "symmetry": "A″", "area_percent_of_strongest": 2, "kinetic_energy_and_motion": "O 60%, As 36%; bends AsO₄ groups"}, {"frequency_cm-1": 406, "symmetry": "A′", "area_percent_of_strongest": 11, "kinetic_energy_and_motion": "O 50%, As 37%; bends AsO₄ groups"}, {"frequency_cm-1": 406, "symmetry": "A″", "area_percent_of_strongest": 4, "kinetic_energy_and_motion": "O 54%, As 36%; bends AsO₄ groups"}, {"frequency_cm-1": 411, "symmetry": "A′", "area_percent_of_strongest": 26, "kinetic_energy_and_motion": "O 60%, As 31%; bends AsO₄ groups"}, {"frequency_cm-1": 432, "symmetry": "A′", "area_percent_of_strongest": 2, "kinetic_energy_and_motion": "O 100%; bends SO₄ groups"}, {"frequency_cm-1": 435, "symmetry": "A″", "area_percent_of_strongest": 3, "kinetic_energy_and_motion": "O 99%; bends SO₄ groups"}, {"frequency_cm-1": 440, "symmetry": "A′", "area_percent_of_strongest": 16, "kinetic_energy_and_motion": "O 96%; bends SO₄ groups"}, {"frequency_cm-1": 441, "symmetry": "A″", "area_percent_of_strongest": 2, "kinetic_energy_and_motion": "O 99%; bends SO₄ groups"}, {"frequency_cm-1": 454, "symmetry": "A′", "area_percent_of_strongest": 3, "kinetic_energy_and_motion": "O 62%, As 37%; bends AsO₄ groups"}, {"frequency_cm-1": 464, "symmetry": "A″", "area_percent_of_strongest": 4, "kinetic_energy_and_motion": "O 63%, As 33%; bends AsO₄ groups"}, {"frequency_cm-1": 481, "symmetry": "A′", "area_percent_of_strongest": 8, "kinetic_energy_and_motion": "O 65%, As 30%; bends AsO₄ groups"}, {"frequency_cm-1": 492, "symmetry": "A″", "area_percent_of_strongest": "<1", "kinetic_energy_and_motion": "O 65%, As 28%; bends AsO₄ groups"}, {"frequency_cm-1": 596, "symmetry": "A′", "area_percent_of_strongest": 3, "kinetic_energy_and_motion": "O 70%, S 30%; bends SO₄ groups"}, {"frequency_cm-1": 598, "symmetry": "A″", "area_percent_of_strongest": 2, "kinetic_energy_and_motion": "O 69%, S 31%; bends SO₄ groups"}, {"frequency_cm-1": 604, "symmetry": "A″", "area_percent_of_strongest": 2, "kinetic_energy_and_motion": "O 69%, S 31%; bends SO₄ groups"}, {"frequency_cm-1": 605, "symmetry": "A′", "area_percent_of_strongest": 4, "kinetic_energy_and_motion": "O 70%, S 29%; bends SO₄ groups"}, {"frequency_cm-1": 644, "symmetry": "A′", "area_percent_of_strongest": 8, "kinetic_energy_and_motion": "O 70%, S 29%; bends SO₄ groups"}, {"frequency_cm-1": 648, "symmetry": "A″", "area_percent_of_strongest": 2, "kinetic_energy_and_motion": "O 72%, S 27%; bends SO₄ groups"}, {"frequency_cm-1": 846, "symmetry": "A′", "area_percent_of_strongest": 15, "kinetic_energy_and_motion": "O 87%; stretches As–O antisymmetrically"}, {"frequency_cm-1": 856, "symmetry": "A″", "area_percent_of_strongest": 22, "kinetic_energy_and_motion": "O 84%, As 16%; stretches As–O antisymmetrically"}, {"frequency_cm-1": 856, "symmetry": "A′", "area_percent_of_strongest": 22, "kinetic_energy_and_motion": "O 85%, As 15%; stretches As–O antisymmetrically"}, {"frequency_cm-1": 860, "symmetry": "A″", "area_percent_of_strongest": 63, "kinetic_energy_and_motion": "O 86%; stretches As–O antisymmetrically"}, {"frequency_cm-1": 862, "symmetry": "A′", "area_percent_of_strongest": 19, "kinetic_energy_and_motion": "O 86%; stretches As–O antisymmetrically"}, {"frequency_cm-1": 869, "symmetry": "A″", "area_percent_of_strongest": 27, "kinetic_energy_and_motion": "O 87%; stretches As–O antisymmetrically"}, {"frequency_cm-1": 871, "symmetry": "A′", "area_percent_of_strongest": 24, "kinetic_energy_and_motion": "O 86%; stretches As–O antisymmetrically"}, {"frequency_cm-1": 881, "symmetry": "A″", "area_percent_of_strongest": 54, "kinetic_energy_and_motion": "O 86%; stretches As–O antisymmetrically"}, {"frequency_cm-1": 885, "symmetry": "A′", "area_percent_of_strongest": 56, "kinetic_energy_and_motion": "O 87%; stretches As–O antisymmetrically"}, {"frequency_cm-1": 965, "symmetry": "A″", "area_percent_of_strongest": 38, "kinetic_energy_and_motion": "O 82%; stretches As–O antisymmetrically"}, {"frequency_cm-1": 967, "symmetry": "A′", "area_percent_of_strongest": 35, "kinetic_energy_and_motion": "O 88%; stretches As–O"}, {"frequency_cm-1": 970, "symmetry": "A″", "area_percent_of_strongest": 9, "kinetic_energy_and_motion": "O 87%; stretches As–O antisymmetrically"}, {"frequency_cm-1": 979, "symmetry": "A″", "area_percent_of_strongest": 10, "kinetic_energy_and_motion": "O 95%; stretches As–O"}, {"frequency_cm-1": 987, "symmetry": "A′", "area_percent_of_strongest": 61, "kinetic_energy_and_motion": "O 94%; stretches As–O"}, {"frequency_cm-1": 990, "symmetry": "A″", "area_percent_of_strongest": 7, "kinetic_energy_and_motion": "O 99%; stretches As–O symmetrically"}, {"frequency_cm-1": 1011, "symmetry": "A′", "area_percent_of_strongest": 100, "kinetic_energy_and_motion": "O 100%; stretches As–O symmetrically"}, {"frequency_cm-1": 1071, "symmetry": "A″", "area_percent_of_strongest": "<1", "kinetic_energy_and_motion": "O 96%; stretches S–O"}, {"frequency_cm-1": 1079, "symmetry": "A′", "area_percent_of_strongest": 66, "kinetic_energy_and_motion": "O 81%, S 19%; stretches S–O"}, {"frequency_cm-1": 1087, "symmetry": "A′", "area_percent_of_strongest": 43, "kinetic_energy_and_motion": "O 75%, S 25%; stretches S–O"}, {"frequency_cm-1": 1120, "symmetry": "A″", "area_percent_of_strongest": 24, "kinetic_energy_and_motion": "O 62%, S 38%; stretches S–O antisymmetrically"}, {"frequency_cm-1": 1130, "symmetry": "A′", "area_percent_of_strongest": 20, "kinetic_energy_and_motion": "O 58%, S 42%; stretches S–O antisymmetrically"}, {"frequency_cm-1": 1168, "symmetry": "A″", "area_percent_of_strongest": 12, "kinetic_energy_and_motion": "O 65%, S 32%; stretches S–O antisymmetrically"}, {"frequency_cm-1": 1175, "symmetry": "A′", "area_percent_of_strongest": 19, "kinetic_energy_and_motion": "O 65%, S 34%; stretches S–O antisymmetrically"}, {"frequency_cm-1": 1204, "symmetry": "A″", "area_percent_of_strongest": 3, "kinetic_energy_and_motion": "O 62%, S 37%; stretches S–O antisymmetrically"}], "optical_modes_by_where_symmetry_allows_them": {"Raman and infrared": "49A′ + 50A″"}, "mean_electronic_permittivity": 2.78}, "ground_state": {"method": "r²SCAN", "program": "dft", "energy_above_hull_meV_per_atom": 0, "magnetic_order": "none"}, "notes_on_the_results": {"notes": ["Its lines under 50 cm⁻¹ aren't counted among the strongest, in the shares or in the efficiencies. They lie close to the laser's own line, and their areas go nearly as the inverse square of an unsure frequency. As calculated, and in percent of the strongest line above 50 cm⁻¹, those areas are 5 at 41 and 46 at 49 cm⁻¹.", "The line at 1079 cm⁻¹ is 66% as strong as the strongest, so the calculation's error could make them change places.", "In the vibration at 1011 cm⁻¹, with the largest move of an atom taken as 0.1 Å, the first-order changes of length include 0.00 to +0.02 Å for S–O (1.47 to 1.48 Å long), −0.10 to −0.04 Å for As–O (1.67 to 1.68 Å long) and −0.02 to +0.09 Å for Hf–O (2.00 to 2.23 Å long, and changing most at 2.01).", "For the three strongest lines above 50 cm⁻¹, the sites with at least 15% of the kinetic energy are: O3 (22%), O10 (22%), O12 (17%) and O11 (16%) in the A′ line at 1011 cm⁻¹; O4 (53%) and S (19%) in the A′ line at 1079 cm⁻¹; O5 (40%) and O1 (20%) in the A″ line at 860 cm⁻¹. An element's sites are numbered in the structure's order.", "The lowest frequency is too near zero to tell whether the crystal would distort, since for such a vibration a real one under 30 cm⁻¹ can't be told from an imaginary one.", "Polar modes are given at their transverse frequencies, with only the Raman area that is scattered within about 15 cm⁻¹ of those. Their longitudinal and oblique waves scatter at other frequencies, up to 1227 cm⁻¹, and are left out of the lines, the total and the shares."]}, "run_times": {"this_property": ["r²SCAN DFPT Γ-point phonons, permittivity and Born charges with their ground state (34 atoms, 16 k-points, further k-points of its own for the field's response): 3.6 min on 16 vCPUs (Intel Xeon).", "r²SCAN DFPT Raman tensors and χ⁽²⁾ with their ground state (34 atoms, 2×2×2 k-mesh, further k-points of its own for the field's response): 5.3 min on 16 vCPUs (Intel Xeon).", "Together these used 2.4 vCPU-hours."]}}